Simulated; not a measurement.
{"formula": "Ca2GdRuO6", "space_group": "Pc", "property": "orbital make-up of the electronic states", "method": {"name": "r²SCAN, with Löwdin's projections of the states", "program": "our DFT code", "known_error": "In our tests on 61 crystals, our DFT code and VASP agreed within 0.05 eV on a centre and 1 point on a share nine times in ten, but another choice of orbitals often changes a share by 10 to 60% of itself, and typically moves a centre by 0.1 eV, or by 0.3 for an early metal's d and 0.7 for a metal's p."}, "notes": ["Our DFT code projects the states on free atoms' orbitals, made orthogonal by Löwdin's method, and our own script averages over energy, so counts and shares are approximate.", "A shell's centre is the mean energy of the middle 80% of its filled states, over all its element's atoms, and its marks are the means around their 10% and 90% points. Its count includes its share of the bonds, so a formally empty shell has one too.", "What a shell has below the lowest energy that is counted, as in the 2s bands of N, O and F, is left out, so its count can be short.", "r²SCAN puts Gd's filled 4f states about 3 eV too high, and its empty ones too low.", "Energies are from the valence-band top, and states are counted down to −12 eV. A shell may have gaps between its marks, so its centre is a mean and needn't be a level. Weight in a distant band can pull a mark far out, and the centre too.", "The shares of the highest filled and the lowest empty state are means over any states that are degenerate with them. Those within 0.3 eV can differ, since a flatter band nearby can outweigh that state.", "The rest of the states lies in shells that aren't named, such as most elements' outer s, or in no orbital, as between the atoms. Most metals' empty p shells aren't projected on, so their neighbours' counts and shares take in part of that weight.", "The empty d shell of Ca is projected on for the shares, and not for the counts.", "The d shells of Ca and Gd are wide enough to take in part of the neighbours' states, so their weight in the filled states can be too high.", "These states are calculated without spin–orbit coupling, which would split Gd 4f.", "The remaining notes are on the crystal's structure and ground state.", "r²SCAN can choose the wrong magnetic order, or give one to a crystal that really has none."], "caution": "The crystal's structure or ground state is in some doubt; see the notes after the results.", "values": {"filled_shells": {"Gd 5d": {"electrons_per_atom": 1.2, "centre_eV": -3.01, "lower_mark_eV": -5.1, "upper_mark_eV": -1.2}, "Gd 4f": {"electrons_per_atom": 7.1, "centre_eV": -3.06, "lower_mark_eV": -3.4, "upper_mark_eV": -2.5}, "Ru 4d": {"electrons_per_atom": 5.5, "centre_eV": -4.12, "lower_mark_eV": -5.6, "upper_mark_eV": -0.2}, "O 2p": {"electrons_per_atom": 5.0, "centre_eV": -2.5, "lower_mark_eV": -4.9, "upper_mark_eV": -0.9}}, "shares_within_0.3_eV_of_the_valence_band_top_percent": {"O 2p": 55, "Ru 4d": 37, "Ca 3d": 2, "Gd 5d": 2, "Gd 4f": 1, "the rest": 3}, "shares_within_0.3_eV_of_the_conduction_band_bottom_percent": {"Ru 4d": 64, "O 2p": 28, "Ca 3d": 3, "Gd 5d": 2, "Gd 4f": 1, "the rest": 3}, "shares_of_the_highest_filled_state_percent": {"O 2p": 56, "Ru 4d": 37, "Gd 5d": 2, "Ca 3d": 2, "the rest": 2}, "shares_of_the_lowest_empty_state_percent": {"Ru 4d": 67, "O 2p": 21, "Ca 3d": 6, "Gd 5d": 2, "the rest": 3}}, "structure": {"cell": {"a": 5.499, "b": 5.825, "c": 9.692, "beta": 124.65}, "sites": [["Ca", "2a", 0, 0.1897, 0], ["Ca", "2a", 0.2644, 0.2433, 0.7463], ["Gd", "2a", 0.5293, 0.3159, 0.491], ["Ru", "2a", 0.7631, 0.2492, 0.2456], ["O", "2a", 0.1201, 0.1943, 0.4735], ["O", "2a", 0.4191, 0.3079, 0.0183], ["O", "2a", 0.5279, 0.0779, 0.3029], ["O", "2a", 0.6606, 0.4743, 0.819], ["O", "2a", 0.8517, 0.0364, 0.6727], ["O", "2a", 0.9957, 0.4322, 0.1932]], "relaxed_in": "r²SCAN", "starting_structure": "a guess, made by putting other elements into another crystal's structure, and relaxing or resizing it with learned potentials"}, "ground_state": {"method": "r²SCAN", "program": "our DFT code", "energy_above_hull_meV_per_atom": 0, "magnetic_order": "antiferromagnetic"}, "notes_on_the_results": {"notes": ["The remaining notes are on the crystal's structure and ground state.", "Without a U, the gap in r²SCAN of a compound with moments on an open d shell can be several times too narrow.", "The ground state leaves out spin–orbit coupling, which is strong on Ru, and can change or remove the moments, and with them the order and any gap."]}, "run_times": {"this_property": ["Our DFT code, r²SCAN single point with density of states, 2 runs (20 atoms, 100 k-points, 700-point k-mesh for the density of states, spin-polarised): 6.1 to 9.6 min each on 16 vCPUs (Intel Xeon).", "Of these, the runs added for the analysis of the shells (methods run: r²SCAN) used 98 vCPU-minutes.", "Of these, the runs added for the analysis of the band edges (methods run: r²SCAN) used 2.6 vCPU-hours.", "A calculation may also rest on runs that weren't added for it."]}}